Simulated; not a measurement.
{"series": "Ta clusters on bare cubic TaN(100), distorted", "what_changes": "the number of atoms", "about": "These values are gathered from the members' own records, and the series may have further members that aren't given here. A pair of members is compared in the methods that have both. The methods disagree on it if two put it in opposite orders, each by more than any stated margin, and it's otherwise too close to tell if one is within that margin. Signs are counted likewise. A percentage is null where the mean size is within the margin. Agreement between methods doesn't show that they're right.", "quantities": [{"quantity": "binding of the last atom, against a lone adatom, in eV", "methods_and_checks": ["Slab DFT in our DFT code, on the lowest flat and heaped clusters that a search with learned potentials and DFT found. Each semilocal method relaxed those, and any hybrid's or VASP's values are single points. A positive binding is a gain. One that breaks or much stretches a bond of the slab counts as reacted, and is used only where no other was found, or where most clusters react. A cluster is heaped if an atom sits on top of others, or stands over 1.2 Å above one and clearly further from the slab, so an upright one counts. Any other is called flat, and can be tilted, puckered or even three-dimensional. Either may be a saddle. This method missed our own marks against measurements. In r²SCAN+rVV10, dimers' binding on metals had a median error of 47% (0.09 eV; always guessing the measured median gives 34%), too strong in 6 of 14, with the right sign in 10 of 11 changes over 0.1 eV. Lone atoms' binding, nearly all on metals, had a median error of 26% (0.53 eV; always guessing the measured median gives 15%), too strong in 21 of 26, with the right sign in 48 of 62 changes over 0.1 eV. Whether the flat cluster of six is the lower gave the observed wetting in 50 of 59 pairs, and wrongly said 'wets' in 9 and 'does not wet' in 0, while guessing that metals alone are wetted gets 50. No nitride, silica or passivated face was among these. The search can miss a form's lowest cluster, and the slab, its mesh or a sheet's cell can be too small. A search of twice the effort from another seed, on 25 random pairs whose surface mostly stays intact, ended over 0.1 eV lower for 8 of 129 structures and as much higher for 1 (by at most 1.2 eV, or 11% of that one's binding against free atoms). It found 6 forms that the first hadn't, and missed 3. With a denser mesh (and a metal one layer thicker) or a wider sheet, the binding per atom of 12 clusters of four against free atoms moved by at most 0.09 eV (2%). Heaped less flat moved by at most 0.11 eV (10% of its mean size), but for one case whose new search missed the lowest heap, by 2.0 eV."], "members": [{"member": "2 atoms", "note": "A reacted structure lies 0.7 eV lower in PBEsol. Its own record lists doubts.", "PBEsol": 2.11, "r²SCAN+rVV10": 1.84, "RPBE": 1.82}, {"member": "3 atoms", "note": "A reacted structure lies 0.5 eV lower in PBEsol. Its own record lists doubts.", "PBEsol": 1.82, "r²SCAN+rVV10": 1.87, "RPBE": 1.78}, {"member": "4 atoms", "note": "A reacted structure lies 0.6 eV lower in PBEsol. Its own record lists doubts.", "PBEsol": 3.07, "r²SCAN+rVV10": 3.07}, {"member": "5 atoms", "note": "A reacted structure lies 1.0 eV lower in PBEsol. Its own record lists doubts.", "PBEsol": 1.66, "r²SCAN+rVV10": 1.74}, {"member": "6 atoms", "note": "A reacted structure lies 0.3 eV lower in PBEsol. Its own record lists doubts.", "PBEsol": 2.88, "r²SCAN+rVV10": 2.95, "RPBE": 2.68}], "agreement": {"margin": 0.05, "all methods": {"on_each_member's_sign": {"agree": 5, "disagree": 0}, "on_each_pair's_order": {"agree": 9, "disagree": 0, "too_close_to_tell": 1}}, "r²SCAN+rVV10 against PBEsol": {"on_each_member's_sign": {"agree": 5, "disagree": 0}, "on_each_pair's_order": {"agree": 9, "disagree": 0, "too_close_to_tell": 1}, "mean_difference": -0.014, "mean_absolute_difference_as_percent_of_the_mean_size": 4.1, "mean_absolute_difference_in_changes_between_members_as_percent_of_their_mean_size": 19.8}, "RPBE against PBEsol": {"on_each_member's_sign": {"agree": 3, "disagree": 0}, "on_each_pair's_order": {"agree": 2, "disagree": 0, "too_close_to_tell": 1}, "mean_difference": -0.177, "mean_absolute_difference_as_percent_of_the_mean_size": 7.8, "mean_absolute_difference_in_changes_between_members_as_percent_of_their_mean_size": 23.6}}}, {"quantity": "energy per atom over the bulk metal, in eV", "methods_and_checks": ["Slab DFT in our DFT code, on the lowest flat and heaped clusters that a search with learned potentials and DFT found. Each semilocal method relaxed those, and any hybrid's or VASP's values are single points. A positive binding is a gain. One that breaks or much stretches a bond of the slab counts as reacted, and is used only where no other was found, or where most clusters react. A cluster is heaped if an atom sits on top of others, or stands over 1.2 Å above one and clearly further from the slab, so an upright one counts. Any other is called flat, and can be tilted, puckered or even three-dimensional. Either may be a saddle. This method missed our own marks against measurements. In r²SCAN+rVV10, dimers' binding on metals had a median error of 47% (0.09 eV; always guessing the measured median gives 34%), too strong in 6 of 14, with the right sign in 10 of 11 changes over 0.1 eV. Lone atoms' binding, nearly all on metals, had a median error of 26% (0.53 eV; always guessing the measured median gives 15%), too strong in 21 of 26, with the right sign in 48 of 62 changes over 0.1 eV. Whether the flat cluster of six is the lower gave the observed wetting in 50 of 59 pairs, and wrongly said 'wets' in 9 and 'does not wet' in 0, while guessing that metals alone are wetted gets 50. No nitride, silica or passivated face was among these. The search can miss a form's lowest cluster, and the slab, its mesh or a sheet's cell can be too small. A search of twice the effort from another seed, on 25 random pairs whose surface mostly stays intact, ended over 0.1 eV lower for 8 of 129 structures and as much higher for 1 (by at most 1.2 eV, or 11% of that one's binding against free atoms). It found 6 forms that the first hadn't, and missed 3. With a denser mesh (and a metal one layer thicker) or a wider sheet, the binding per atom of 12 clusters of four against free atoms moved by at most 0.09 eV (2%). Heaped less flat moved by at most 0.11 eV (10% of its mean size), but for one case whose new search missed the lowest heap, by 2.0 eV."], "members": [{"member": "2 atoms", "note": "A reacted structure lies 0.7 eV lower in PBEsol. Its own record lists doubts.", "PBEsol": 2.14, "r²SCAN+rVV10": 2.29, "RPBE": 2.24}, {"member": "3 atoms", "note": "A reacted structure lies 0.5 eV lower in PBEsol. Its own record lists doubts.", "PBEsol": 1.88, "r²SCAN+rVV10": 1.98, "RPBE": 1.95}, {"member": "4 atoms", "note": "A reacted structure lies 0.6 eV lower in PBEsol. Its own record lists doubts.", "PBEsol": 1.44, "r²SCAN+rVV10": 1.52}, {"member": "5 atoms", "note": "A reacted structure lies 1.0 eV lower in PBEsol. Its own record lists doubts.", "PBEsol": 1.46, "r²SCAN+rVV10": 1.51, "RPBE": 1.51}, {"member": "6 atoms", "note": "A reacted structure lies 0.3 eV lower in PBEsol. Its own record lists doubts.", "PBEsol": 1.27, "r²SCAN+rVV10": 1.3, "RPBE": 1.34}], "agreement": {"margin": 0.04, "all methods": {"on_each_member's_sign": {"agree": 5, "disagree": 0}, "on_each_pair's_order": {"agree": 9, "disagree": 0, "too_close_to_tell": 1}}, "r²SCAN+rVV10 against PBEsol": {"on_each_member's_sign": {"agree": 5, "disagree": 0}, "on_each_pair's_order": {"agree": 9, "disagree": 0, "too_close_to_tell": 1}, "mean_difference": 0.082, "mean_absolute_difference_as_percent_of_the_mean_size": 5.0, "mean_absolute_difference_in_changes_between_members_as_percent_of_their_mean_size": 13.3}, "RPBE against PBEsol": {"on_each_member's_sign": {"agree": 4, "disagree": 0}, "on_each_pair's_order": {"agree": 6, "disagree": 0}, "mean_difference": 0.0725, "mean_absolute_difference_as_percent_of_the_mean_size": 4.3, "mean_absolute_difference_in_changes_between_members_as_percent_of_their_mean_size": 5.0}}}, {"quantity": "heaped less flat, for the whole cluster (positive if flat is lower), in eV", "methods_and_checks": ["Slab DFT in our DFT code, on the lowest flat and heaped clusters that a search with learned potentials and DFT found. Each semilocal method relaxed those, and any hybrid's or VASP's values are single points. A positive binding is a gain. One that breaks or much stretches a bond of the slab counts as reacted, and is used only where no other was found, or where most clusters react. A cluster is heaped if an atom sits on top of others, or stands over 1.2 Å above one and clearly further from the slab, so an upright one counts. Any other is called flat, and can be tilted, puckered or even three-dimensional. Either may be a saddle. This method missed our own marks against measurements. In r²SCAN+rVV10, dimers' binding on metals had a median error of 47% (0.09 eV; always guessing the measured median gives 34%), too strong in 6 of 14, with the right sign in 10 of 11 changes over 0.1 eV. Lone atoms' binding, nearly all on metals, had a median error of 26% (0.53 eV; always guessing the measured median gives 15%), too strong in 21 of 26, with the right sign in 48 of 62 changes over 0.1 eV. Whether the flat cluster of six is the lower gave the observed wetting in 50 of 59 pairs, and wrongly said 'wets' in 9 and 'does not wet' in 0, while guessing that metals alone are wetted gets 50. No nitride, silica or passivated face was among these. The search can miss a form's lowest cluster, and the slab, its mesh or a sheet's cell can be too small. A search of twice the effort from another seed, on 25 random pairs whose surface mostly stays intact, ended over 0.1 eV lower for 8 of 129 structures and as much higher for 1 (by at most 1.2 eV, or 11% of that one's binding against free atoms). It found 6 forms that the first hadn't, and missed 3. With a denser mesh (and a metal one layer thicker) or a wider sheet, the binding per atom of 12 clusters of four against free atoms moved by at most 0.09 eV (2%). Heaped less flat moved by at most 0.11 eV (10% of its mean size), but for one case whose new search missed the lowest heap, by 2.0 eV."], "members": [{"member": "4 atoms", "note": "A reacted structure lies 0.6 eV lower in PBEsol. Its own record lists doubts.", "PBEsol": 2.99, "r²SCAN+rVV10": 2.61}, {"member": "5 atoms", "note": "A reacted structure lies 1.0 eV lower in PBEsol. Its own record lists doubts.", "PBEsol": 0.3, "r²SCAN+rVV10": 0.2, "RPBE": -0.08}, {"member": "6 atoms", "note": "A reacted structure lies 0.3 eV lower in PBEsol. Its own record lists doubts.", "PBEsol": 1.34, "r²SCAN+rVV10": 1.39, "RPBE": 0.86}], "agreement": {"margin": 0.05, "all methods": {"on_each_member's_sign": {"agree": 2, "disagree": 1}, "on_each_pair's_order": {"agree": 3, "disagree": 0}}, "r²SCAN+rVV10 against PBEsol": {"on_each_member's_sign": {"agree": 3, "disagree": 0}, "on_each_pair's_order": {"agree": 3, "disagree": 0}, "mean_difference": -0.143, "mean_absolute_difference_as_percent_of_the_mean_size": 11.4, "mean_absolute_difference_in_changes_between_members_as_percent_of_their_mean_size": 16.0}, "RPBE against PBEsol": {"on_each_member's_sign": {"agree": 1, "disagree": 1}, "on_each_pair's_order": {"agree": 1, "disagree": 0}, "mean_difference": -0.43, "mean_absolute_difference_as_percent_of_the_mean_size": 52.4, "mean_absolute_difference_in_changes_between_members_as_percent_of_their_mean_size": 9.6}}}]}